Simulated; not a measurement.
{"formula": "LiCmOSe", "space_group": "P4/nmm", "property": "orbital make-up of the electronic states", "method": {"name": "r²SCAN, with Löwdin's projections of the states", "program": "our DFT code", "known_error": "In our tests on 61 crystals, our DFT code and VASP agreed within 0.05 eV on a centre and 1 point on a share nine times in ten, but another choice of orbitals often changes a share by 10 to 60% of itself, and typically moves a centre by 0.1 eV, or by 0.3 for an early metal's d and 0.7 for a metal's p."}, "notes": ["Our DFT code projects the states on free atoms' orbitals, made orthogonal by Löwdin's method, and our own script averages over energy, so counts and shares are approximate.", "A shell's centre is the mean energy of the middle 80% of its filled states, over all its element's atoms, and its marks are the means around their 10% and 90% points. Its count includes its share of the bonds, so a formally empty shell has one too.", "What a shell has below the lowest energy that is counted, as in the 2s bands of N, O and F, is left out, so its count can be short.", "Energies are from the valence-band top, and states are counted down to −12 eV. A shell may have gaps between its marks, so its centre is a mean and needn't be a level. Weight in a distant band can pull a mark far out, and the centre too.", "In reality the 5f states of Cm are much changed by spin–orbit coupling and by correlation, which are left out, so their figures are only a rough guide.", "The shares of the highest filled and the lowest empty state are means over any states that are degenerate with them. Those within 0.3 eV can differ, since a flatter band nearby can outweigh that state.", "The d shell of Cm is wide enough to take in part of the neighbours' states, so its weight in the filled states can be too high.", "These states are calculated without spin–orbit coupling, which would split Se 4p.", "The remaining notes are on the crystal's structure and ground state.", "Nearly all the compounds of Cm from which the hull is built are copies of like elements' compounds, so a missing competing phase is likelier than usual.", "The gap in r²SCAN is typically 20 to 30% too narrow, by our tests.", "With spin–orbit coupling a gap in r²SCAN is usually too narrow, so it needn't be nearer the real one than the gap without.", "r²SCAN can choose the wrong magnetic order, or give one to a crystal that really has none."], "caution": "Some of these results are doubtful; see the notes after them.", "values": {"filled_shells": {"Cm 6d": {"electrons_per_atom": 1.4, "centre_eV": -3.01, "lower_mark_eV": -7.1, "upper_mark_eV": -1.0}, "Cm 5f": {"electrons_per_atom": 7.1, "centre_eV": -1.38, "lower_mark_eV": -2.6, "upper_mark_eV": -0.6}, "O 2p": {"electrons_per_atom": 4.8, "centre_eV": -2.93, "lower_mark_eV": -4.1, "upper_mark_eV": -0.8}, "Se 4p": {"electrons_per_atom": 5.0, "centre_eV": -1.48, "lower_mark_eV": -2.8, "upper_mark_eV": -0.4}}, "shares_within_0.3_eV_of_the_valence_band_top_percent": {"Se 4p": 69, "Cm 5f": 16, "O 2p": 10, "Cm 6d": 3, "the rest": 2}, "shares_within_0.3_eV_of_the_conduction_band_bottom_percent": {"Cm 6d": 42, "Cm 5f": 9, "O 2p": 4, "Se 4p": 1, "the rest": 44}, "shares_of_the_highest_filled_state_percent": {"Se 4p": 80, "O 2p": 10, "Cm 5f": 7, "Cm 6d": 2, "the rest": 1}, "shares_of_the_lowest_empty_state_percent": {"Cm 6d": 31, "Cm 5f": 2, "O 2p": 2, "the rest": 65}}, "structure": {"origin_choice": 2, "cell": {"a": 3.977, "c": 8.987}, "sites": [["Li", "2a", 0.75, 0.25, 0], ["Cm", "2c", 0.25, 0.25, 0.3679], ["O", "2b", 0.75, 0.25, 0.5], ["Se", "2c", 0.25, 0.25, 0.8247]], "relaxed_in": "r²SCAN", "starting_structure": "a guess, made by putting other elements into another crystal's structure, with its cell estimated from like compounds, by learned potentials and a fit to DFT's volumes"}, "ground_state": {"method": "r²SCAN", "program": "our DFT code", "energy_above_hull_meV_per_atom": 0, "magnetic_order": "antiferromagnetic"}, "notes_on_the_results": {"notes": ["The rest of the states lies in shells that aren't named, such as most elements' outer s, or in no orbital, as between the atoms. At the conduction-band bottom it is so large that the named shells are a poor description. Most metals' empty p shells aren't projected on, so their neighbours' counts and shares take in part of that weight."]}, "run_times": {"this_property": ["Our DFT code, r²SCAN single point with density of states (8 atoms, 147 k-points, 1,372-point k-mesh for the density of states, spin-polarised): 39 s on 16 vCPUs (Intel Xeon)."]}}